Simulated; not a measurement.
{"formula": "Cs3(B12Cl12)I", "space_group": "R-3m", "property": "Bader charges", "method": {"name": "r²SCAN, with Bader's analysis of the density", "program": "our DFT code", "known_error": "In our tests on over 100 crystals, our DFT code's and VASP's mean charges of an element differed by 0.01 e in the median, and by about 0.3 e at most, in perchlorates, where our DFT code's match a calculation with all the electrons."}, "notes": ["A Bader charge is not an oxidation state: in a salt it's usually smaller, and in an alloy it also counts how the atoms share the space.", "Our own script averages the atoms' charges, and gives any maximum of the density on a bond between two like atoms of a non-metal or metalloid to those atoms.", "The values leave out spin–orbit coupling.", "The remaining notes are on the crystal's structure and ground state.", "The gap in r²SCAN is typically 20 to 30% too narrow, by our tests.", "With spin–orbit coupling a gap in r²SCAN is usually too narrow, so it needn't be nearer the real one than the gap without."], "structure": {"cell": {"a": 12.834, "c": 14.193}, "sites": [["Cs", "9d", 0.5, 0, 0.5], ["B", "18h", 0.0462, 0.9538, 0.4057], ["B", "18h", 0.0751, 0.9249, 0.5227], ["I", "3a", 0, 0, 0], ["Cl", "18h", 0.0923, 0.9077, 0.3027], ["Cl", "18h", 0.1537, 0.8463, 0.5531]], "relaxed_in": "r²SCAN", "starting_structure": "a guess, made by putting other elements into another crystal's structure, and relaxing or resizing it with learned potentials"}, "values": {"mean_charges_e": {"Cs": 0.9, "B": 0.57, "I": -0.83, "Cl": -0.73}, "mean_basin_volumes_Å3": {"Cs": 43.0, "B": 5.7, "I": 73.1, "Cl": 32.3}}, "ground_state": {"method": "r²SCAN", "program": "our DFT code", "energy_above_hull_meV_per_atom": 9, "magnetic_order": "none"}, "notes_on_the_results": {"notes": ["The basins leave out 2% of the cell, where the density is under 0.001 electrons per bohr³."]}, "run_times": {"this_property": ["Our DFT code, r²SCAN single point with Bader charges (28 atoms, 54 k-points): 60 s on 4 vCPUs (Intel Xeon)."]}}